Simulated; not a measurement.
{"subject": "a clean grain boundary", "material": "RhAl (CsCl type)", "boundary": "Σ37 (743)[-111] symmetric tilt boundary", "method": "Plane-wave PAW DFT in our DFT code, at 0 K, without vibrations or spin–orbit coupling. The cell is a periodic bicrystal of 140 atoms, with two equivalent boundaries about 12 Å apart. r²SCAN relaxed its atoms (to 0.01 eV/Å, from a shaken start in place of the program's test for saddles) and its third vector, with the other two held at r²SCAN's bulk lattice. The boundary's energy is the bicrystal's excess over the perfect crystal, on the same k-points in the plane. The work of separation is the energy to part one boundary into two faces in the same repeat, so it has no plastic work and no larger reconstruction. The faces are as the cut leaves them, and may keep part of the boundary. r²SCAN relaxed the faces on a coarser mesh, and their energy is on the bicrystal's. The values in PBEsol and RPBE are single points on r²SCAN's structures, scaled evenly to each method's own bulk volume. The bicrystal's mesh has 44 k-points, a Gaussian smearing of 0.15 eV is extrapolated to none, and the smooth cutoff's middle is 450 eV in r²SCAN, 450 eV in PBEsol and 450 eV in RPBE. The search for lower electronic states was on for these energies.", "search": "Potentials only proposed the structures. 906 trials, many with annealing, varied the grains' slide and the boundary's number of atoms, in one coincidence cell alone, at the crystal's own composition. Most ran on the learned potential NEP89, and the learned potential PET-MAD ranked the best. The first two searches, which were independent, ended on the same energy. r²SCAN relaxed 3 candidates, and this is the lowest that ended soundly, or the simplest within 0.003 J/m² plus 0.7% of it. The cut is the weakest that the potential found among 117 flat and wavy ones, with the two weakest compared in r²SCAN.", "lab_check": "Our energies of conducting compounds' boundaries have no lab check, as we found no usable measurement.", "our_tests": "These are of samples from all our crystals. Of 62 boundaries searched again, about three times as long and from other seeds, 4 fell by 3 to 5% in energy and no other by over 1%. In 30, grains 1.7 times as thick changed the energy by 1.3% on average (at most 6.5%), and the excess volume by 0.03 Å (10% of its mean). Relaxing 13 again, with no symmetry and the program's own tolerances and test for saddles, left 12 within 0.5%, while one grain of the other transformed. On six, VASP's r²SCAN was within 3% of our DFT code's in the work of separation, and in the energy within 4%, or 0.003 J/m² for a twin of 0.02.", "doubts": ["Its work of separation is an upper bound, as a larger repeat or a further search may find a weaker cut.", "Some of these results are doubtful; see the notes after them."], "geometry": {"relation": "The upper grain is the lower one turned by 180° about the boundary's normal.", "disorientation_deg": 50.6, "lower_grain's_directions": {"x": "[-111]", "y": "[1 -10 11]"}, "r²SCAN_lattice_constants_A": [2.979, 2.979, 2.979], "in_series": ["symmetric tilt about [-111], at 50.6° (the tilt angle, which is 0° on (110))"]}, "boundary_energy_J_m2": {"r²SCAN": 1.273, "PBEsol": 1.222, "RPBE": 1.07}, "work_of_separation_J_m2": {"r²SCAN": 3.34, "PBEsol": 3.54, "RPBE": 2.71}, "agreement": "The methods agree on the sign of the boundary's energy, and span 16% of r²SCAN's value. The methods agree on the sign of the work of separation, and span 25% of r²SCAN's value.", "r²SCAN_form": {"about": "A bond joins unlike atoms within 3.22 Å, so any between like atoms go uncounted. An atom is disturbed if its nearest shells, of twelve or more atoms, lie, as a root mean square, over a tenth of the shortest bond from their places in either grain. A hole's radius is the distance from its middle to the nearest nucleus. Counts are for one boundary.", "excess_volume_A3_per_A2": 0.29, "repeat_in_coincidence_cells": 1, "repeat's_area_A2": 76.3, "the_boundary's_plane_is": "no mirror or glide plane", "disturbed_atoms_per_nm2": 31.4, "net_bonds_missing_per_nm2": 13.1, "bonds_cut_in_separation_per_nm2": 26.2, "shortest_distances_A": {"bicrystal": {"Al–Al": 2.62, "Al–Rh": 2.42, "Rh–Rh": 2.67}, "bulk": {"Al–Al": 2.98, "Al–Rh": 2.58, "Rh–Rh": 2.98}}, "roomiest_hole's_radius_A": {"bicrystal": 2.09, "bulk": 1.67}}, "r²SCAN_sites": {"about": "The 12 most disturbed of the boundary's unlike sites, and then the bulk's.", "columns": ["element", "height_over_the_boundary_A", "in_each_repeat", "bonds", "shortest_bond_A", "mean_bond_A", "voronoi_volume_A3", "bader_charge_e"], "rows": [["Rh", 0.27, 1, 7, 2.42, 2.52, 13.3, -2.57], ["Al", 0.24, 1, 7, 2.43, 2.55, 13.7, 2.05], ["Al", 0.38, 1, 8, 2.58, 2.67, 14.7, 1.93], ["Rh", 0.4, 1, 8, 2.58, 2.65, 14.5, -2.19], ["Rh", 0.35, 1, 8, 2.57, 2.61, 13.8, -2.35], ["Al", 0.36, 1, 8, 2.57, 2.62, 13.9, 2.06], ["Al", 0.59, 1, 7, 2.59, 2.71, 16.3, 1.8], ["Rh", 0.9, 1, 7, 2.5, 2.61, 15.3, -2.1], ["Rh", -1.05, 1, 7, 2.55, 2.62, 14.8, -2.02], ["Al", -0.99, 1, 7, 2.56, 2.69, 15.4, 1.76], ["Rh", -1.01, 1, 7, 2.52, 2.58, 13.8, -1.96], ["Rh", -1.0, 1, 7, 2.46, 2.55, 13.0, -1.96], ["Rh", "bulk", null, 8, 2.58, 2.58, 13.2, -2.15], ["Al", "bulk", null, 8, 2.58, 2.58, 13.2, 2.15]]}, "r²SCAN_other_forms": [{"repeat_in_coincidence_cells": 1, "boundary_energy_J_m2": 1.321, "excess_volume_A3_per_A2": 0.32}, {"repeat_in_coincidence_cells": 1, "boundary_energy_J_m2": 1.451, "excess_volume_A3_per_A2": 0.31}], "r²SCAN_structure": {"about": "The relaxed bicrystal, in Cartesian Å. One boundary lies at z = 12.41, and the other at about 0.", "cell": [[5.159, 0.0, 0.0], [1.72, 14.793, 0.0], [0.0, 0.0, 24.811]], "atoms": ["Al 4.31 5.90 0.24", "Rh 1.75 5.76 0.27", "Rh 1.78 1.72 0.35", "Al 4.35 1.73 0.36", "Al 6.04 12.30 0.38", "Rh 3.47 12.37 0.40", "Al 6.08 8.20 0.59", "Rh 3.49 8.24 0.90", "Al 0.88 3.88 1.63", "Rh 3.45 3.90 1.66", "Al 2.62 14.51 1.71", "Rh 5.18 14.52 1.76", "Al 2.59 10.37 1.86", "Rh 5.18 10.34 1.90", "Al 2.64 6.18 2.50", "Rh 5.19 6.14 2.54", "Al 2.59 1.88 2.82", "Rh 5.18 1.89 2.85", "Al 4.30 12.50 2.93", "Rh 1.73 12.52 2.97", "Al 4.30 8.36 3.30", "Rh 1.72 8.34 3.34", "Al 4.33 4.13 3.94", "Rh 1.73 4.11 3.98", "Al 6.02 14.70 4.13", "Rh 3.43 14.71 4.17", "Al 6.00 10.52 4.31", "Rh 3.43 10.53 4.35", "Rh 3.45 6.32 4.90", "Al 0.88 6.32 4.91", "Al 0.86 2.12 5.27", "Rh 3.44 2.12 5.28", "Al 2.56 12.71 5.42", "Rh 5.15 12.72 5.43", "Al 2.55 8.52 5.75", "Rh 5.15 8.51 5.76", "Rh 5.15 4.31 6.36", "Al 2.59 4.32 6.37", "Rh 5.14 0.14 6.57", "Al 2.56 0.14 6.57", "Al 4.26 10.71 6.74", "Rh 1.70 10.71 6.74", "Rh 1.73 6.49 7.31", "Al 4.31 6.47 7.36", "Rh 1.70 2.33 7.73", "Al 4.29 2.34 7.74", "Rh 3.40 12.94 7.83", "Al 5.99 12.94 7.85", "Rh 3.42 8.68 8.12", "Al 5.96 8.69 8.12", "Rh 3.42 4.50 8.83", "Al 0.86 4.50 8.87", "Rh 3.42 0.32 8.98", "Al 0.83 0.33 9.03", "Rh 5.11 10.94 9.06", "Al 2.53 10.91 9.11", "Rh 5.13 6.67 9.77", "Al 2.56 6.65 9.97", "Rh 5.12 2.50 10.23", "Rh 1.68 13.08 10.26", "Al 2.55 2.51 10.28", "Al 4.27 13.08 10.28", "Rh 1.68 8.92 10.37", "Al 4.25 8.89 10.42", "Rh 1.68 4.69 11.35", "Rh 1.68 0.39 11.40", "Rh 3.41 11.03 11.41", "Al 4.24 4.73 11.42", "Al 5.98 11.04 11.42", "Al 4.25 0.40 11.43", "Al 2.56 8.89 12.64", "Rh 5.13 9.03 12.67", "Rh 5.09 13.07 12.76", "Al 2.53 13.06 12.76", "Al 0.83 2.49 12.78", "Rh 3.41 2.43 12.80", "Al 0.80 6.60 13.00", "Rh 3.39 6.55 13.31", "Al 6.00 10.91 14.04", "Rh 3.42 10.89 14.07", "Al 4.26 0.28 14.12", "Rh 1.70 0.27 14.16", "Al 4.29 4.42 14.27", "Rh 1.70 4.45 14.31", "Al 4.24 8.61 14.91", "Rh 1.69 8.66 14.95", "Al 4.29 12.91 15.23", "Rh 1.70 12.90 15.25", "Al 2.58 2.30 15.33", "Rh 5.14 2.28 15.38", "Al 2.58 6.43 15.70", "Rh 5.16 6.45 15.75", "Al 2.55 10.67 16.35", "Rh 5.14 10.68 16.39", "Al 0.86 0.09 16.53", "Rh 3.44 0.09 16.57", "Al 0.88 4.27 16.72", "Rh 3.45 4.26 16.76", "Rh 3.43 8.47 17.31", "Al 6.00 8.47 17.31", "Al 6.01 12.67 17.67", "Rh 3.44 12.68 17.68", "Al 4.32 2.08 17.82", "Rh 1.73 2.08 17.84", "Al 4.32 6.28 18.15", "Rh 1.73 6.28 18.16", "Rh 1.73 10.49 18.77", "Al 4.29 10.48 18.78", "Rh 1.74 14.65 18.97", "Al 4.31 14.66 18.98", "Al 2.62 4.09 19.14", "Rh 5.18 4.08 19.14", "Rh 5.15 8.30 19.72", "Al 2.57 8.32 19.77", "Rh 5.18 12.46 20.13", "Al 2.59 12.46 20.15", "Rh 3.48 1.86 20.24", "Al 0.89 1.86 20.25", "Rh 3.46 6.11 20.52", "Al 0.91 6.11 20.53", "Rh 3.46 10.29 21.23", "Al 6.02 10.29 21.27", "Rh 3.46 14.47 21.39", "Al 6.05 14.46 21.43", "Rh 1.77 3.85 21.46", "Al 4.35 3.89 21.51", "Rh 1.75 8.12 22.17", "Al 4.32 8.15 22.38", "Rh 1.76 12.29 22.64", "Rh 5.20 1.71 22.67", "Al 4.33 12.28 22.68", "Al 2.61 1.71 22.69", "Rh 5.20 5.87 22.78", "Al 2.63 5.90 22.83", "Rh 5.20 10.10 23.76", "Rh 5.19 14.40 23.80", "Rh 3.47 3.76 23.81", "Al 2.64 10.06 23.82", "Al 0.90 3.75 23.83", "Al 2.63 14.40 23.83"]}, "notes_on_the_results": {"doubts": ["With all its atoms free, the cleaved cell's thin grains or its second boundary changed, and r²SCAN's work of separation was 3.30 J/m². So the half of it around that boundary was held, which can leave the work a few per cent high.", "On the final mesh the cleaved cell has a force of 0.4 eV/Å left, counting its held atoms.", "The grains are distorted even in their middles (an atom's neighbours lie up to 0.17 Å from their places), so the two boundaries interact. ", "Its other forms may differ from it only in their grains' thickness."]}, "run_times": ["search for the boundary's low forms, on the learned potential NEP89 (in LAMMPS) and the learned potential PET-MAD, 2 runs: 490 to 494 s each on 16 vCPUs (AMD EPYC).", "r²SCAN relaxation of the bulk, in our DFT code (2 atoms): 17 s on 16 vCPUs (AMD EPYC).", "r²SCAN relaxation of one form of the boundary, with single points of it and of the perfect crystal, in our DFT code, 3 runs (136 to 140 atoms): 154 to 558 s each on 32 vCPUs (AMD EPYC, Intel Xeon).", "r²SCAN single points of the bicrystal and the perfect crystal, in our DFT code, 3 runs (136 to 140 atoms): 446 to 931 s each on 32 vCPUs (AMD EPYC, Intel Xeon).", "search for the weakest cut, on the learned potential PET-MAD, 2 runs (140 atoms): 120 to 141 s each on 16 vCPUs (AMD EPYC).", "r²SCAN relaxation and single point of the cleaved cell, in our DFT code, 4 runs (140 atoms): 576 to 1,110 s each on 32 vCPUs (AMD EPYC, Intel Xeon).", "PBEsol relaxation of the bulk, in our DFT code (2 atoms): 13 s on 16 vCPUs (AMD EPYC).", "PBEsol single points of the bicrystal and the perfect crystal, in our DFT code (140 atoms): 209 s on 32 vCPUs (AMD EPYC).", "PBEsol single point of the cleaved cell, in our DFT code (140 atoms): 357 s on 32 vCPUs (AMD EPYC).", "RPBE relaxation of the bulk, in our DFT code (2 atoms): 14 s on 16 vCPUs (AMD EPYC).", "RPBE single points of the bicrystal and the perfect crystal, in our DFT code (140 atoms): 319 s on 32 vCPUs (AMD EPYC).", "RPBE single point of the cleaved cell, in our DFT code (140 atoms): 520 s on 32 vCPUs (Intel Xeon)."]}